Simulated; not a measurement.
{"capacitor": "A film of monoclinic (P2₁/c) Hf₀.₅Zr₀.₅O₂ (001), 8 cation planes thick, at the polar bulk's lattice, between O-ended IrO₂(100) electrodes", "model": "It's a periodic stack at 0 K, which starts as one domain with abrupt, coherent interfaces, though the search may move their outermost anions. One slab of the electrode joins the film's top to the next image's bottom, which shorts the capacitor. The cell's area is 79.2 Å², each plane has 6 of the film's cations, and the electrodes are strained onto it. The alloy is one ordered arrangement, with the same composition in every layer, so its gap can differ from a random alloy's. Below, the bulk is a crystal that is held at the film's lattice in the plane, and relaxed across it. Unless a change is named, the film starts stoichiometric, with each face ending in half of a plane of O, one for each outermost cation. Its twofold axis lies in the plane, along the polar bulk's long axis, and is listed first. Polarisation is counted from the cubic fluorite's, with every O kept between its two planes of cations.", "method": "Plane-wave PAW DFT in VASP 6.6.1 at 520 eV, with 2 irreducible k-points, Gaussian smearing of 0.15 eV and no spin. For each face the learned potential PET-MAD proposed structures, from a basin-hopping search of the registry and the outermost atoms' places, at one orientation of the electrode. Where it found several low ones, they were ranked by three DFT steps each, in a film of 6 cation planes whose middle was held as in the bulk. The whole stack's atoms and its third cell vector were then relaxed in r²SCAN+rVV10, with PET-MAD proposing the steps. Every other method is a single point on that structure. A barrier is the distance from the Fermi level to the film's band edge, extrapolated to its outermost cations along the straight line of the electrostatic potential at its middle's atoms, whose slope is the field. In a polar (001) fluorite that line is fitted with a tail from each face, which falls to 31% a plane, so its field is the one that the middle would have without the faces' distortions. r²SCAN+rVV10's edges are those of a crystal that repeats the film's middle, on a Γ-centred mesh and without spin–orbit coupling. Each other method's edges are those, moved by its difference from r²SCAN+rVV10 in the bulk. r²SCAN+rVV10, PBEsol, LDA and RPBE, whose gaps are too small, are each self-consistent in the whole stack, as is TASK, whose gap is wider. The values with HSE06's edges keep r²SCAN+rVV10's potential and Fermi level in the stack. The polarisation is the Berry phase of the crystal that repeats the middle, and the displacement field adds the electrons' response to the film's field, by PBEsol's optical permittivity. A layer's offset is null where it lacks a fifth or more of the bulk's anions. A contact is a pair within 1.2 times the sum of its covalent radii, and isn't a bond where anions lie between two metals.", "known_errors": "These ideal interfaces miss our marks against measured ones, which are rough, oxidised and full of defects. Our 52 barriers with HSE06's edges are a mean of 0.6 eV (28%) off, counting three that we couldn't calculate as wholly wrong, and their changes between electrodes 0.47 eV (94%), with 71% of signs right. In GaN the Fermi level always came out too near the valence band, by up to 1.2 eV. In our own tests, HSE06 in the whole stack differed from its edges alone by a mean of 0.15 eV, and by up to 0.7 (25%). An electrode twice as thick moved two stacks' barriers by up to 0.07 eV (3%), and Quantum ESPRESSO matched VASP's PBEsol barriers to a mean of 0.01 eV (under 1%). These energies have no measured values to be checked against. Faces of nearly the same energy can have very different barriers, and the search can miss a lower one. Between HfO₂, Hf₀.₅Zr₀.₅O₂ and ZrO₂ on one electrode, beyond the usual shift between those films, 30% of the barriers differed by over 0.25 eV (14% of their mean), and the worst by 2.5 eV, which can reverse the change on switching. So such a difference may come from the face that was found, and not from the film or electrode.", "numerical_checks": "The relaxation took 6 DFT points, and left a largest force of 0.022 eV/Å. A single point with spin, repeated with a tighter tolerance as it hadn't settled, ended with moments of up to 0.40 µB, on Ir, and an energy 0.056 eV a cell lower. A finer k-mesh moves PBEsol's barriers by up to 0.005 eV (0.1% of its gap), and the voltage across the film from -0.241 to -0.242 V (by 0%). Spin moves r²SCAN+rVV10's barriers by up to 0.013 eV (0.3% of its gap), and the voltage across the film from -0.247 to -0.246 V (by 0%).", "the_film's_bulk": {"lattice": "held at the film's in the plane", "atoms_in_its_cell": 12, "that_cell's_r²SCAN+rVV10_edges_A": [5.245, 5.035, 5.249], "angles_deg": [98.6, 90.1, 90.0], "gaps_eV": {"r²SCAN+rVV10": 4.38, "PBEsol": 3.82, "LDA": 3.76, "RPBE": 3.95, "TASK": 5.17, "HSE06": 5.48}, "the_polar_phase's_r²SCAN+rVV10_polarisation_across_the_film_uC_per_cm2": 54.7, "its_PBEsol_optical_permittivity": 5.22}, "the_electrodes": {"crystal": "rutile IrO₂", "face": "O-ended IrO₂(100)", "r²SCAN+rVV10_bulk_a_b_c_A": [4.493, 4.493, 3.176], "principal_strains_to_fit_the_film_percent": [-2.9, -4.7], "atomic_planes": 15, "atoms_in_its_first_plane": {"O": 6}}, "against_the_polar_film": {"about": "Both capacitors have the same atoms and the polar bulk's lattice in the plane, and each has its own lowest interfaces.", "this_film": "It stays monoclinic.", "the_polar_film": "It stays polar, with 58% of the bulk's polarisation across its middle, though at a face it became distorted.", "energy_over_the_polar_capacitor_meV_per_formula_unit": {"r²SCAN+rVV10": 10.0, "PBEsol": 0.0, "LDA": 14.0, "RPBE": -30.0, "the_methods_agree_in_sign": "no", "PBEsol_on_a_finer_k-mesh": 1.0, "r²SCAN+rVV10_with_spin": 12.0}, "the_same_for_the_bulk_crystals_in_that_plane_meV_per_formula_unit": {"r²SCAN+rVV10": -34.0, "PBEsol": -49.0, "LDA": -41.0, "RPBE": -74.0}, "what_the_two_interfaces_and_the_field_add_to_that_difference_J_per_m2": {"r²SCAN+rVV10": 0.43, "PBEsol": 0.48, "LDA": 0.54, "RPBE": 0.42}}, "the_film": {"outcome": "It stays monoclinic.", "between_the_outermost_cation_planes_A": 18.11, "barriers_at_the_bottom_and_top_eV": {"HSE06's edges on r²SCAN+rVV10's line-up": {"for_electrons": [2.99, 2.74], "for_holes": [2.47, 2.71]}, "r²SCAN+rVV10": {"for_electrons": [2.6, 2.35], "for_holes": [1.75, 2.0]}, "PBEsol": {"for_electrons": [2.15, 1.91], "for_holes": [1.64, 1.88]}, "LDA": {"for_electrons": [2.11, 1.86], "for_holes": [1.63, 1.87]}, "RPBE": {"for_electrons": [2.28, 2.04], "for_holes": [1.65, 1.88]}, "TASK": {"for_electrons": [3.19, 2.93], "for_holes": [1.95, 2.21]}, "PBEsol_on_a_finer_k-mesh": {"for_electrons": [2.15, 1.91], "for_holes": [1.64, 1.88]}, "r²SCAN+rVV10_with_spin": {"for_electrons": [2.59, 2.34], "for_holes": [1.76, 2.01]}}, "upward_field_in_the_film_MV_per_cm": {"r²SCAN+rVV10": -1.4, "PBEsol": -1.3, "LDA": -1.3, "RPBE": -1.3, "TASK": -1.4}, "r²SCAN+rVV10_in_the_middle": {"upward_polarisation_of_its_structure_at_no_field_uC_per_cm2": -1.4, "upward_displacement_field_uC_per_cm2": -2.0, "strain_across_the_film_percent": 0.4}, "r²SCAN+rVV10_cation_planes_from_the_bottom": {"height_A": [0.0, 2.54, 5.13, 7.73, 10.33, 12.95, 15.54, 18.11], "cations'_offset_above_their_layer's_anions_A": [null, 0.0, -0.01, 0.0, -0.01, 0.0, -0.05, null], "that_offset_in_the_bulk_A": [0.0, 0.0, 0.0, 0.0, 0.0, 0.0, 0.0, 0.0], "states_at_the_Fermi_level_per_eV_and_cation": [0.041, 0.0017, 0.00017, 1.1e-05, 9.8e-06, 0.00015, 0.0015, 0.043], "cations'_mean_Bader_charge_e": [2.63, 2.66, 2.66, 2.66, 2.66, 2.66, 2.65, 2.63]}, "r²SCAN+rVV10_interfaces": {"bottom": {"outermost_cations_to_the_electrode's_first_plane_A": 1.81, "that_plane's_buckling_A": 0.55, "outermost_non-metals'_heights_beyond_those_cations_A": {"O": [-0.62, 0.69, 0.95, 1.1, 1.12, 1.22]}, "contacts_from_the_film_to_the_electrode": [{"pair": "O–Ir", "per_nm2": 6.3, "shortest_and_mean_A": [1.94, 2.0]}, {"pair": "Hf–O", "per_nm2": 5.0, "shortest_and_mean_A": [2.11, 2.18]}, {"pair": "Zr–O", "per_nm2": 5.0, "shortest_and_mean_A": [2.12, 2.41]}, {"pair": "Hf–Ir", "per_nm2": 7.6, "shortest_and_mean_A": [2.76, 3.34]}, {"pair": "Zr–Ir", "per_nm2": 6.3, "shortest_and_mean_A": [2.94, 3.35]}], "the_film_is_reconstructed_here": "Its atoms under the outermost cations lie up to 0.6 Å from the bulk's sites.", "Bader_charge_of_the_electrode's_nearer_half_e_per_nm2": -1.36, "outermost_non-metals'_mean_Bader_charges_e": {"O": -1.16}, "search": "PET-MAD relaxed 192 structures, and DFT tried 4. In J/m² over the chosen one they had 0.02, 0.00, 0.17, 0.47 in r²SCAN+rVV10, roughly, and -0.02, 0.00, 0.10, 0.43 on PET-MAD."}, "top": {"outermost_cations_to_the_electrode's_first_plane_A": 1.79, "that_plane's_buckling_A": 0.5, "outermost_non-metals'_heights_beyond_those_cations_A": {"O": [-0.6, 0.65, 0.92, 1.05, 1.05, 1.17]}, "contacts_from_the_film_to_the_electrode": [{"pair": "O–Ir", "per_nm2": 7.6, "shortest_and_mean_A": [1.94, 2.04]}, {"pair": "Hf–O", "per_nm2": 5.0, "shortest_and_mean_A": [2.07, 2.16]}, {"pair": "Zr–O", "per_nm2": 5.0, "shortest_and_mean_A": [2.1, 2.4]}, {"pair": "Hf–Ir", "per_nm2": 7.6, "shortest_and_mean_A": [2.75, 3.31]}, {"pair": "Zr–Ir", "per_nm2": 6.3, "shortest_and_mean_A": [2.93, 3.28]}], "the_film_is_reconstructed_here": "Its atoms under the outermost cations lie up to 1.0 Å from the bulk's sites.", "Bader_charge_of_the_electrode's_nearer_half_e_per_nm2": -1.18, "outermost_non-metals'_mean_Bader_charges_e": {"O": -1.16}, "search": "PET-MAD relaxed 192 structures, and DFT tried 4. In J/m² over the chosen one they had 0.02, 0.00, 0.02, 0.18 in r²SCAN+rVV10, roughly, and 0.00, 0.00, 0.02, 0.12 on PET-MAD."}}, "r²SCAN+rVV10_structure": {"formula": "O156Hf24Zr24Ir30", "cell_A": [[5.245, 0.0, 0.0], [0.005, 15.105, 0.0], [-2.029, 3.628, 32.94]], "only_these_atoms_are_printed": "those from 0.7 Å inside the outermost cations' planes to 3.7 Å outside", "atoms_x_y_z_A": "O 2.68 9.97 -3.60; O 4.35 14.92 -3.56; O 0.87 12.49 -3.56; O 0.91 4.89 -3.55; O 4.43 7.47 -3.54; O 2.67 2.37 -3.47; Ir 1.02 10.68 -2.84; Ir 4.43 13.12 -2.70; Ir 2.82 8.21 -2.68; Ir 4.60 5.71 -2.68; Ir 2.76 0.55 -2.68; Ir 1.04 3.13 -2.65; O 2.68 13.76 -2.01; O 1.09 8.91 -2.00; O 4.53 11.25 -1.94; O 2.97 6.41 -1.77; O 4.70 3.97 -1.70; O 1.34 1.46 -1.46; O 3.88 1.16 -1.22; O 0.38 6.30 -1.12; O 1.72 11.27 -1.10; O 3.79 8.75 -0.95; O 4.76 13.53 -0.69; Hf 0.12 10.07 -0.30; Hf 0.19 0.26 -0.17; Zr 2.89 12.60 -0.10; Zr 2.70 7.32 0.12; Hf 0.16 4.77 0.16; O 2.06 4.03 0.22; Zr 2.90 2.22 0.28; O 1.79 14.18 0.42; O 1.40 8.80 0.60; O 4.78 2.89 0.62; O 3.80 1.13 17.46; O 0.40 7.00 17.51; O 3.43 10.83 17.66; Zr 2.31 7.62 17.91; Zr 2.45 2.56 17.98; Hf 5.04 5.13 17.99; Zr 2.31 12.39 18.18; Hf 5.02 9.63 18.25; Hf 5.07 14.93 18.38; O 3.29 6.01 18.69; O 0.46 11.46 18.77; O 1.44 1.10 19.03; O 4.98 3.51 19.16; O 3.50 13.72 19.17; O 1.36 8.77 19.29; O 3.93 8.49 19.59; O 0.59 5.90 19.80; O 2.31 3.46 19.87; O 0.70 13.73 20.01; O 4.15 0.96 20.07; O 2.54 11.23 20.09; Ir 4.16 6.71 20.62; Ir 0.66 4.16 20.76; Ir 2.47 9.34 20.77; Ir 2.41 1.65 20.77; Ir 0.80 11.86 20.78; Ir 4.22 14.29 20.91; O 2.55 7.49 21.50; O 4.30 4.96 21.56; O 0.80 2.39 21.61; O 0.87 10.05 21.63; O 4.35 12.48 21.63; O 2.55 14.99 21.67"}}, "run_times": ["r²SCAN+rVV10 relaxation of the film's bulk crystal in VASP, 2 runs (12 atoms): 974 to 2,274 s each on 32 vCPUs (AMD EPYC).", "r²SCAN+rVV10, PBEsol, LDA, RPBE, TASK band edges of the film's bulk crystal in VASP, 2 runs (12 atoms): 110 to 133 s each on 32 vCPUs (AMD EPYC).", "HSE06 band edges of the film's bulk crystal in VASP, 2 runs (12 atoms): 2,856 to 3,068 s each on 32 vCPUs (AMD EPYC).", "r²SCAN+rVV10 Berry phases and PBEsol optical permittivity of the film's bulk crystal in VASP (12 atoms): 1,084 s on 32 vCPUs (AMD EPYC).", "r²SCAN+rVV10 relaxation of an electrode's bulk crystal in VASP (6 atoms): 997 s on 16 vCPUs (AMD EPYC).", "search for an interface's structure with the learned potential PET-MAD, 4 runs (162 atoms): 718 to 1,200 s each on 32 vCPUs (AMD EPYC, Intel Xeon).", "first relaxation of a capacitor with the learned potential PET-MAD, 16 runs (198 to 234 atoms): 18 to 46 s each on 8 vCPUs (AMD EPYC, Intel Xeon).", "r²SCAN+rVV10 relaxation of a capacitor in VASP, with steps from PET-MAD, 17 runs (198 to 234 atoms): 1,757 to 7,246 s each on 32 vCPUs (AMD EPYC, Intel Xeon).", "r²SCAN+rVV10 single point of a capacitor in VASP, with Bader charges by critic2, 2 runs (234 atoms): 1,632 to 1,744 s each on 32 vCPUs (AMD EPYC).", "PBEsol, LDA, RPBE single points of a capacitor in VASP, 2 runs (234 atoms): 1,470 to 2,107 s each on 32 vCPUs (Intel Xeon).", "PBEsol single point of a capacitor in VASP, 2 runs (234 atoms): 1,484 to 2,792 s each on 32 vCPUs (AMD EPYC).", "r²SCAN+rVV10 single point of a capacitor with spin in VASP, 2 runs (234 atoms): 3,053 to 3,148 s each on 32 vCPUs (AMD EPYC).", "tighter r²SCAN+rVV10 single point of a capacitor with spin in VASP, 2 runs (234 atoms): 6,373 to 7,747 s each on 32 vCPUs (AMD EPYC).", "TASK single point of a capacitor in VASP, 2 runs (234 atoms): 2,068 to 2,263 s each on 32 vCPUs (AMD EPYC).", "r²SCAN+rVV10 band edges and Berry phase of a crystal that repeats the film's middle in VASP, 2 runs (12 atoms): 101 to 105 s each on 32 vCPUs (AMD EPYC)."]}